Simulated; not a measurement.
{"material": "amorphous Si₈₆Ti₈Al₆ oxynitride with 12% N", "family": "silicate, aluminate and oxynitride glasses", "design": {"Al": 6, "Mg": 0, "Sr": 0, "La": 0, "Y": 0, "Sc": 0, "Ta": 0, "Ti": 8, "nitrogen": 12}, "nominal_atomic_percent": {"Si": 30.09, "Ti": 2.8, "Al": 2.1, "O": 57.22, "N": 7.8}, "method": "One small cell of this glass, which a learned potential quenched from the melt. r²SCAN in the DFT code relaxed the atoms without spin, in a cell whose volume the potential had set, and HSE06 was run on the result. A gap lies between a cell's highest filled and lowest empty levels at Γ, so tail and defect states count. The formation energy is from the elements' crystals and O₂ and N₂ molecules, with no correction. The quench is many orders of magnitude faster than any real melt's, and the glass has no hydrogen or pores, so a deposited film may be denser or lighter. This composition may crystallise, unmix or lose nitrogen when it is really melted.", "check_against_measurements": "None of these values has been checked against measurements.", "atoms_in_the_cell": {"Al": 2, "N": 6, "O": 46, "Si": 24, "Ti": 2}, "shows_crystalline_order": false, "formation_energy_ev_per_atom": -2.707, "r2scan_gap_ev": 2.926, "hse06_gap_ev": 4.064, "relaxation": {"converged": true, "steps": 7, "energy_change_ev": -0.11, "largest_force_left_ev_per_angstrom": 0.051}, "structure_from_the_learned_potential": {"cubic_cell_side_angstrom": 10.481, "positions_angstrom": {"Al": [[7.834, 3.393, 1.67], [2.068, 1.508, 1.722]], "N": [[6.58, 4.044, 2.894], [0.655, 10.408, 8.723], [2.302, 1.559, 10.394], [6.225, 4.236, 8.519], [2.34, 5.617, 3.612], [10.34, 7.783, 7.985]], "O": [[4.945, 6.5, 3.056], [10.402, 6.674, 2.769], [6.222, 4.1, 5.627], [8.56, 9.952, 1.586], [4.0, 4.444, 6.981], [2.862, 0.226, 2.529], [10.158, 9.897, 6.163], [10.311, 3.672, 6.956], [4.474, 10.199, 4.632], [6.129, 9.549, 8.783], [4.675, 7.751, 9.872], [0.268, 0.89, 1.066], [1.453, 6.537, 9.925], [3.348, 0.314, 8.268], [9.985, 5.174, 9.028], [1.864, 10.429, 4.883], [8.536, 5.093, 1.639], [6.836, 9.687, 3.602], [2.484, 8.706, 9.678], [7.88, 7.449, 2.365], [10.35, 2.504, 9.394], [6.196, 5.84, 0.485], [4.228, 3.535, 4.011], [5.818, 6.34, 7.381], [2.051, 2.986, 2.627], [6.29, 8.902, 1.019], [3.643, 5.775, 9.245], [4.494, 10.441, 0.113], [6.616, 10.35, 6.217], [2.123, 8.724, 7.047], [10.412, 1.894, 5.149], [1.99, 3.481, 5.263], [4.769, 2.302, 9.513], [9.505, 7.171, 0.223], [7.165, 2.849, 0.16], [8.789, 2.094, 2.305], [6.927, 1.57, 8.263], [0.636, 7.147, 5.276], [1.868, 3.919, 8.539], [10.107, 0.016, 3.499], [1.986, 6.107, 7.166], [10.371, 4.67, 4.518], [8.486, 9.931, 8.114], [6.177, 1.732, 4.37], [2.983, 8.278, 3.63], [3.108, 7.003, 1.301]], "Si": [[3.739, 1.09, 9.682], [5.63, 4.734, 6.987], [0.706, 6.039, 4.063], [2.681, 3.894, 3.817], [1.127, 7.43, 6.807], [6.026, 0.148, 4.712], [3.345, 6.863, 2.899], [5.816, 3.325, 4.218], [0.291, 0.318, 4.954], [9.194, 6.561, 1.706], [9.487, 0.68, 2.152], [0.382, 3.413, 5.465], [2.966, 7.205, 10.178], [2.866, 5.029, 7.957], [0.236, 3.822, 8.506], [10.419, 6.716, 9.402], [3.054, 9.896, 3.891], [2.198, 9.648, 8.4], [5.403, 9.194, 10.176], [6.336, 2.722, 9.282], [0.732, 1.206, 9.892], [7.361, 9.064, 2.195], [9.985, 9.523, 7.761], [7.009, 0.019, 7.798]], "Ti": [[5.625, 5.944, 9.236], [6.449, 5.797, 2.276]]}}, "structure_relaxed_by_dft": {"cubic_cell_side_angstrom": 10.481, "positions_angstrom": {"Al": [[7.853, 3.412, 1.675], [2.07, 1.501, 1.723]], "N": [[6.582, 4.044, 2.895], [0.671, 10.413, 8.706], [2.308, 1.547, 10.39], [6.181, 4.235, 8.539], [2.318, 5.603, 3.593], [10.352, 7.795, 7.984]], "O": [[4.925, 6.453, 3.063], [10.4, 6.679, 2.77], [6.205, 4.101, 5.628], [8.55, 9.999, 1.584], [3.988, 4.45, 6.995], [2.861, 0.206, 2.509], [10.158, 9.901, 6.153], [10.315, 3.675, 6.962], [4.471, 10.192, 4.614], [6.141, 9.558, 8.798], [4.714, 7.744, 9.9], [0.265, 0.907, 1.052], [1.46, 6.52, 9.942], [3.361, 0.302, 8.261], [9.986, 5.186, 9.027], [1.868, 10.42, 4.869], [8.548, 5.107, 1.632], [6.843, 9.707, 3.605], [2.513, 8.677, 9.626], [7.898, 7.472, 2.362], [10.343, 2.506, 9.39], [6.157, 5.712, 0.504], [4.215, 3.532, 3.986], [5.799, 6.32, 7.382], [2.015, 2.96, 2.648], [6.299, 8.92, 1.035], [3.655, 5.795, 9.239], [4.484, 10.434, 0.121], [6.598, 10.365, 6.228], [2.12, 8.731, 7.01], [10.428, 1.892, 5.158], [1.985, 3.482, 5.263], [4.769, 2.29, 9.533], [9.524, 7.178, 0.221], [7.185, 2.831, 0.173], [8.818, 2.126, 2.334], [6.925, 1.58, 8.273], [0.642, 7.146, 5.268], [1.866, 3.924, 8.566], [10.134, 0.037, 3.484], [1.965, 6.117, 7.187], [10.36, 4.665, 4.52], [8.493, 9.961, 8.113], [6.163, 1.735, 4.371], [2.988, 8.265, 3.62], [3.109, 7.014, 1.294]], "Si": [[3.74, 1.072, 9.674], [5.61, 4.722, 6.991], [0.692, 6.026, 4.06], [2.658, 3.88, 3.815], [1.126, 7.437, 6.796], [6.016, 0.15, 4.718], [3.333, 6.848, 2.89], [5.796, 3.326, 4.22], [0.305, 0.323, 4.947], [9.198, 6.573, 1.7], [9.497, 0.709, 2.152], [0.384, 3.414, 5.47], [2.984, 7.195, 10.168], [2.855, 5.035, 7.972], [0.239, 3.831, 8.513], [10.442, 6.722, 9.404], [3.052, 9.885, 3.874], [2.213, 9.635, 8.373], [5.408, 9.196, 10.194], [6.332, 2.713, 9.311], [0.737, 1.208, 9.882], [7.377, 9.085, 2.204], [9.984, 9.536, 7.752], [7.004, 0.035, 7.807]], "Ti": [[5.637, 5.965, 9.229], [6.424, 5.784, 2.271]]}}, "run_times": ["a learned potential's quench at 7 K/ps in LAMMPS, 4 melts to a run, 4 runs (400 atoms): 3,197 to 4,974 s each on 4 vCPUs (AMD EPYC).", "a learned potential's quench of 6 small cells in LAMMPS (80 atoms): 211 s on 4 vCPUs (AMD EPYC).", "r²SCAN relaxation, 6 runs (80 to 83 atoms): 36 to 192 s each on 16 vCPUs (AMD EPYC).", "r²SCAN single point, 6 runs (80 to 83 atoms): 9 to 12 s each on 16 vCPUs (AMD EPYC).", "HSE06 single point, 6 runs (80 to 83 atoms): 24 to 26 s each on 16 vCPUs (AMD EPYC, Intel Xeon)."]}